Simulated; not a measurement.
{"series": "Paramagnetic pairs with Na on a site of Sr in tetragonal SrTiO₃, at the charge -1", "what_changes": "its partner (a small v is a vacancy)", "about": "These values are gathered from the members' own records, and the series may have further members that aren't given here. A pair of members is compared in the methods that have both. The methods disagree on it if two put it in opposite orders, each by more than any stated margin, and it's otherwise too close to tell if one is within that margin. Signs are counted likewise. A percentage is null where the mean size is within the margin. Agreement between methods doesn't show that they're right.", "quantities": [{"quantity": "the principal hyperfine coupling of ¹⁷O, for the shell and along the axis where it's largest in HSE06, in MHz", "methods_and_checks": ["These are calculated by DFT in VASP, in HSE06, a dielectric-dependent PBE0, r²SCAN and PBEsol, all at HSE06's static structure, with no spin–orbit coupling. Even in the hybrids, a small isotropic part can be off by tens of per cent or more for that reason, as each record's tests on radicals show. Each cell has one k-point. For the same spin density a coupling goes as 1/S. Against measured couplings, HSE06's median error in size was 7% for nuclei other than transition-metal guests' own, which passed our check, and 39% for those, which missed it: d³ and d⁵ ions were too small, and the d⁷ and d⁸ ions of Co, Ni and Cu too large."], "members": [{"member": "Na_Sr, S = 1/2", "note": "its own record has a further note; never the lowest charge", "HSE06": -267.0, "DD-PBE0": -239.0, "r²SCAN": -241.0, "PBEsol": -138.0}, {"member": "Sc_Ti, S = 1/2", "note": "its own record has a further note; never the lowest charge", "HSE06": -261.0, "DD-PBE0": -236.0, "r²SCAN": -250.0, "PBEsol": -152.0}], "agreement": {"margin": 1.0, "all methods": {"on_each_member's_sign": {"agree": 2, "disagree": 0}, "on_each_pair's_order": {"agree": 0, "disagree": 1}}, "DD-PBE0 against HSE06": {"on_each_member's_sign": {"agree": 2, "disagree": 0}, "on_each_pair's_order": {"agree": 1, "disagree": 0}, "mean_difference": 26.5, "mean_absolute_difference_as_percent_of_the_mean_size": 10.0, "mean_absolute_difference_in_changes_between_members_as_percent_of_their_mean_size": 50.0}, "r²SCAN against HSE06": {"on_each_member's_sign": {"agree": 2, "disagree": 0}, "on_each_pair's_order": {"agree": 0, "disagree": 1}, "mean_difference": 18.5, "mean_absolute_difference_as_percent_of_the_mean_size": 7.0, "mean_absolute_difference_in_changes_between_members_as_percent_of_their_mean_size": 250.0}, "PBEsol against HSE06": {"on_each_member's_sign": {"agree": 2, "disagree": 0}, "on_each_pair's_order": {"agree": 0, "disagree": 1}, "mean_difference": 119.0, "mean_absolute_difference_as_percent_of_the_mean_size": 45.1, "mean_absolute_difference_in_changes_between_members_as_percent_of_their_mean_size": 333.3}}}, {"quantity": "the principal hyperfine coupling of ⁸⁷Sr, for the shell and along the axis where it's largest in HSE06, in MHz", "methods_and_checks": ["These are calculated by DFT in VASP, in HSE06, a dielectric-dependent PBE0, r²SCAN and PBEsol, all at HSE06's static structure, with no spin–orbit coupling. Even in the hybrids, a small isotropic part can be off by tens of per cent or more for that reason, as each record's tests on radicals show. Each cell has one k-point. For the same spin density a coupling goes as 1/S. Against measured couplings, HSE06's median error in size was 7% for nuclei other than transition-metal guests' own, which passed our check, and 39% for those, which missed it: d³ and d⁵ ions were too small, and the d⁷ and d⁸ ions of Co, Ni and Cu too large."], "members": [{"member": "Na_Sr, S = 1/2", "note": "its own record has a further note; never the lowest charge", "HSE06": 3.84, "DD-PBE0": 3.64, "r²SCAN": 3.96, "PBEsol": 2.04}, {"member": "Sc_Ti, S = 1/2", "note": "its own record has a further note; never the lowest charge", "HSE06": 3.31, "DD-PBE0": 3.23, "r²SCAN": 3.65, "PBEsol": 2.18}], "agreement": {"margin": 1.0, "all methods": {"on_each_member's_sign": {"agree": 2, "disagree": 0}, "on_each_pair's_order": {"agree": 0, "disagree": 0, "too_close_to_tell": 1}}, "DD-PBE0 against HSE06": {"on_each_member's_sign": {"agree": 2, "disagree": 0}, "on_each_pair's_order": {"agree": 0, "disagree": 0, "too_close_to_tell": 1}, "mean_difference": -0.14, "mean_absolute_difference_as_percent_of_the_mean_size": 3.9, "mean_absolute_difference_in_changes_between_members_as_percent_of_their_mean_size": null}, "r²SCAN against HSE06": {"on_each_member's_sign": {"agree": 2, "disagree": 0}, "on_each_pair's_order": {"agree": 0, "disagree": 0, "too_close_to_tell": 1}, "mean_difference": 0.23, "mean_absolute_difference_as_percent_of_the_mean_size": 6.4, "mean_absolute_difference_in_changes_between_members_as_percent_of_their_mean_size": null}, "PBEsol against HSE06": {"on_each_member's_sign": {"agree": 2, "disagree": 0}, "on_each_pair's_order": {"agree": 0, "disagree": 0, "too_close_to_tell": 1}, "mean_difference": -1.46, "mean_absolute_difference_as_percent_of_the_mean_size": 41.0, "mean_absolute_difference_in_changes_between_members_as_percent_of_their_mean_size": null}}}, {"quantity": "the principal hyperfine coupling of ⁴⁷Ti, for the shell and along the axis where it's largest in HSE06, in MHz", "methods_and_checks": ["These are calculated by DFT in VASP, in HSE06, a dielectric-dependent PBE0, r²SCAN and PBEsol, all at HSE06's static structure, with no spin–orbit coupling. Even in the hybrids, a small isotropic part can be off by tens of per cent or more for that reason, as each record's tests on radicals show. Each cell has one k-point. For the same spin density a coupling goes as 1/S. Against measured couplings, HSE06's median error in size was 7% for nuclei other than transition-metal guests' own, which passed our check, and 39% for those, which missed it: d³ and d⁵ ions were too small, and the d⁷ and d⁸ ions of Co, Ni and Cu too large."], "members": [{"member": "Na_Sr, S = 1/2", "note": "its own record has a further note; never the lowest charge", "HSE06": 3.56, "DD-PBE0": 3.18, "r²SCAN": 4.31, "PBEsol": 2.12}, {"member": "Sc_Ti, S = 1/2", "note": "its own record has a further note; never the lowest charge", "HSE06": 3.88, "DD-PBE0": 3.5, "r²SCAN": 4.98, "PBEsol": 2.55}], "agreement": {"margin": 1.0, "all methods": {"on_each_member's_sign": {"agree": 2, "disagree": 0}, "on_each_pair's_order": {"agree": 0, "disagree": 0, "too_close_to_tell": 1}}, "DD-PBE0 against HSE06": {"on_each_member's_sign": {"agree": 2, "disagree": 0}, "on_each_pair's_order": {"agree": 0, "disagree": 0, "too_close_to_tell": 1}, "mean_difference": -0.38, "mean_absolute_difference_as_percent_of_the_mean_size": 10.2, "mean_absolute_difference_in_changes_between_members_as_percent_of_their_mean_size": null}, "r²SCAN against HSE06": {"on_each_member's_sign": {"agree": 2, "disagree": 0}, "on_each_pair's_order": {"agree": 0, "disagree": 0, "too_close_to_tell": 1}, "mean_difference": 0.925, "mean_absolute_difference_as_percent_of_the_mean_size": 24.9, "mean_absolute_difference_in_changes_between_members_as_percent_of_their_mean_size": null}, "PBEsol against HSE06": {"on_each_member's_sign": {"agree": 2, "disagree": 0}, "on_each_pair's_order": {"agree": 0, "disagree": 0, "too_close_to_tell": 1}, "mean_difference": -1.39, "mean_absolute_difference_as_percent_of_the_mean_size": 37.2, "mean_absolute_difference_in_changes_between_members_as_percent_of_their_mean_size": null}}}]}